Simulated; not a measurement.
{"property": "local vibrational modes of a defect", "host": "wurtzite AlN", "formula": "AlN", "defect": "Si on a site of Al paired with Ti on a site of Al", "symbol": "Si_Al–Ti_Al", "charge": "-1", "space_group_of_the_host": "P6_3mc", "series": ["Local modes of Si on a site of Al paired with another defect, in wurtzite AlN", "Local modes of Si_Al–Ti_Al in wurtzite AlN, by charge", "Local modes of Si_Al–Ti_Al(-1) across hosts"], "method": "Every value is calculated by DFT, and not measured, in the plane-wave PAW program VASP 6.6.1, and is in the meta-GGA r²SCAN unless it's under another method's name. The cell has 72 sites, on the lattice of r²SCAN in our DFT code, with one mean-value k-point, a cutoff of 500 eV and the PAW files Al, N_GW_new, Si and Ti_sv_GW. Its charge has a uniform background, and its forces no correction for that. Each run began with a rough one in PBEsol, from neutral atoms, whose mismatch in charge can set off a BRMIX warning there. The form and spin that it starts from were the lowest at this charge in HSE06, in a search of many sites, shapes and spins in our DFT code, on an earlier build, in which this charge is stable for some Fermi levels. That leaves out states whose carrier spreads into the host's bands. Such a search misses a lower form in about 4% of cases. r²SCAN relaxed that start, and moved the light atom (Si#1) by ±0.02 Å along three axes. The other force constants began as the perfect supercell's in r²SCAN, with guessed springs for new bonds. Those that a local mode needs were then calculated, by further moves along it, until at least 95% of it lay along calculated moves. That analysis is by our own code. To compare methods, the screened hybrid HSE06 and the GGAs PBEsol and RPBE were each set to relax the defect in that cell, and to move it there along the highest of those modes, up to three (only the highest of a degenerate set), allowing for a small change in their shape. All keep that one lattice. Each method's own would change its values. There is no dispersion term, spin–orbit coupling, temperature or zero-point expansion of the lattice.", "lab_check": "For modes of heavier atoms, r²SCAN passed a check against 45 measured lines in semiconductors, with none in an oxide. It found no mode for one. Its harmonic values of the rest were 2.0% off on average and 9% at worst, and its changes between defects in one host were 8% off, with the right sign in 269 of the 270 that were over 3%. HSE06 was about 2% off, and PBEsol and RPBE 3 to 4% too low. Over both H and heavier atoms, 45 isotope shifts were 4.6% off. Most of the measured lines were read in abstracts, reviews and tables, and no mode in a gap of the host's bands was among them.", "known_error": "In 95 defects in oxides, nitrides and other crystals with wide gaps, a cell of about twice this size changed local modes by 0.5% on average and 2.6% at most, but for one that relaxed otherwise. A 2×2×2 k-mesh changed those of about 120 defects by 0.2% on average and 3% at most. Harder PAW files at 950 eV changed 115 defects' modes by 0.5% on average and 7% at most. Moving every atom changed three defects' by at most 0.2%. A mode near a band's edge can count as local in one cell and not in another, and one can be missed if it's weakly localised, above all in a gap, or if it lies mostly on a displaced neighbour. Under 1,000 cm⁻¹ HSE06's values, which come from its forces, are now and then rough. ", "definitions": "A local mode here lies outside the perfect crystal's phonon bands (over 1% above their top, or in a gap and 2.5% clear of them), and has at least 30% of its kinetic energy on the light atoms and their neighbours. The defect's other atoms may have modes of their own, which are given apart, and only where they were calculated and lie over 2% above the bands. The point group is that of the atoms within about 3 Å of the defect, to 0.05 Å. Modes that it makes degenerate are given as one, at their mean, since the cell's shape and its k-points can split them, and can lower the point group too. Wavenumbers are harmonic unless they're called anharmonic, and are for each element's commonest isotope. Whether a mode shows in infrared absorption or Raman scattering isn't calculated. A light atom's force constants and own wavenumbers are with every other atom held, along its three principal axes, and aren't lines of a spectrum. Its quartiles are those of the wavenumbers among which its kinetic energy along that axis is shared once all atoms move. Inside the host's bands these are rough, since they rest mostly on the perfect crystal's force constants, and are no sharp lines. A small v is a vacancy.", "notes": ["In the search this charge was stable over less than 0.15 eV of Fermi levels in HSE06, so it may not occur in equilibrium."], "structure_in_r²SCAN": {"shape": "One Si lies on a 4-fold site of Al, with 4 N at 1.68 to 1.79 Å. One Ti lies on a 4-fold site of Al, with 4 N at 2.07 to 2.24 Å. Those two atoms are 3.21 Å apart.", "point_group": "C1", "atoms_Å": {"Si#1": "0.000 0.000 0.000", "N#2": "-1.422 -0.618 -0.650", "N#3": "0.021 1.688 -0.562", "N#4": "1.434 -0.901 -0.570", "N#5": "-0.025 -0.049 1.789", "Ti#6": "-1.756 -2.680 -0.228"}, "largest_force_left_eV/Å": 0.009}, "electrons_in_r²SCAN": {"net_spin_μB": 3, "moments_in_the_atoms'_spheres_μB": {"Ti#6": 1.42}, "least_gap_within_one_spin_at_the_k_point_eV": 1.1, "energies_of_other_net_spins_above_it_unrelaxed_eV": {"1 μB": 0.41, "5 μB": 5.09}}, "top_of_the_host's_phonon_bands_in_r²SCAN": "898 cm⁻¹, from the force constants of a perfect cell of 160 sites. Those lack the long-range field of the longest longitudinal optical waves, which may lie higher, or in a gap. Without that field a gap among the optical bands can also close, and a mode in it then isn't listed.", "local_modes": [{"r²SCAN_wavenumber_cm⁻¹": 968, "degeneracy": 1, "lies": "8% above the host's phonon bands", "motion": "It mainly stretches N#2–Si#1.", "shares_of_its_kinetic_energy": {"N#2": 0.7, "Si#1": 0.22}, "moves_for_a_longest_of_1": {"Si#1": "0.33 0.14 0.15", "N#2": "-0.85 -0.36 -0.37", "N#3": "0.01 0.08 -0.02"}, "changes_of_bonds_with_those_moves": {"Si#1–N#2": 1.39, "Si#1–N#4": -0.11}, "direction_of_Si#1's_move": "67° from the c axis", "isotopes_in_r²SCAN": [{"change": "³⁰Si in place of ²⁸Si at Si#1", "wavenumber_cm⁻¹": 961, "shift_cm⁻¹": -6.8}, {"change": "¹⁵N in place of ¹⁴N at N#2", "wavenumber_cm⁻¹": 945, "shift_cm⁻¹": -22.5}], "by_method_cm⁻¹": {"r²SCAN": 968, "HSE06": 971, "PBEsol": 937, "RPBE": 949}, "methods'_range_as_%_of_their_mean": 3.6}], "light_atoms_in_r²SCAN": [{"atom": "Si#1", "neighbours_Å": {"N#2": 1.681, "N#3": 1.779, "N#4": 1.787, "N#5": 1.79}, "principal_axes": [{"axis": "-0.86 -0.33 -0.40", "force_constant_eV/Å²": 40.8, "own_wavenumber_cm⁻¹": 630, "quartiles_cm⁻¹": [340, 520, 840]}, {"axis": "-0.40 0.91 0.11", "force_constant_eV/Å²": 29.4, "own_wavenumber_cm⁻¹": 534, "quartiles_cm⁻¹": [330, 450, 700]}, {"axis": "-0.33 -0.25 0.91", "force_constant_eV/Å²": 28.2, "own_wavenumber_cm⁻¹": 523, "quartiles_cm⁻¹": [290, 440, 680]}]}], "bonds_by_method_Å": {"Si#1–N#2": {"r²SCAN": 1.681, "HSE06": 1.682, "PBEsol": 1.692, "RPBE": 1.689}}, "host_crystal": {"primitive_cell_Å": ["3.1071 0.0000 0.0000", "-1.5536 2.6908 0.0000", "0.0000 0.0000 4.9789"], "supercell_matrices": {"72 sites": [[-3, -1, -1], [3, 1, -1], [0, -3, 1]]}}, "run_times": ["r²SCAN relaxation, force constants and local modes, in VASP, in the small cell (72 atoms): 1,461 s on 16 vCPUs (AMD EPYC).", "HSE06 relaxation and displacements, in VASP, in the small cell (72 atoms): 3,084 s on 32 vCPUs (AMD EPYC).", "PBEsol relaxation and displacements, in VASP, in the small cell (72 atoms): 569 s on 16 vCPUs (AMD EPYC).", "RPBE relaxation and displacements, in VASP, in the small cell (72 atoms): 306 s on 16 vCPUs (Intel Xeon).", "r²SCAN single point at another spin, in VASP, in the small cell, 2 runs (72 atoms): 127 to 168 s each on 16 vCPUs (AMD EPYC)."]}